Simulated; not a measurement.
{"material": "C2/m Ca₃V₂O₈(100) on P4₂/nmc HfO₂(001)", "family": "junctions of semiconductors and insulators", "design": {"substrate": "HfO2 P4_2/nmc", "film": "Ca3V2O8", "fit": 1}, "method": "One abrupt interface between two stoichiometric slabs in vacuum, at 0 K, with the film strained to the substrate. Indices are on the axes of each space group's standard setting. Each crystal was relaxed beforehand in r²SCAN+rVV10 in VASP. The learned potential PET-MAD ranked its faces and endings, and with D3 chose the arrangement, and but for magnetic metals and some other magnets set the film's thinning and inner displacements and each slab's far face, which DFT holds as they are. r²SCAN+rVV10 in our DFT code (PAW, 480 eV, dipole correction) relaxed up to 6 Å on each side of the interface, and the same atoms of each slab alone, for up to three pairs of endings. The values are those of the pair with the highest work of separation less the cost of its two cuts, which is the potential's less what the bare slabs gain in DFT. Band edges are those of the unstrained bulk crystals in HSE06, plus any spin–orbit shift from r²SCAN in VASP, lined up by the atoms' potentials in each slab's middle, and followed to the interface along any field there.", "check_against_measurements": {"summary": "The valence offsets were compared with published measurements on 103 pairs, whatever face was measured, and the conduction offsets on 40, many of them derived from measured gaps. They were 0.91 and 0.93 eV off (root mean square). Half of the valence offsets were within 0.38 eV, but 19 missed by over 1 eV, and the worst by 3.9 eV. Sorted afterwards, those with a face that is said to be made neutral by a partly filled plane, or with a warning of a field, did no better than predicting no change, and those with a gap of over 6 eV were about 1.2 eV off. The work and the dipole are unchecked. About a fifth of the library was added after this comparison: most of its magnets, ordered alloys and semimetals, every crystal of over 24 atoms, and those with Pr, Nd or a noble gas.", "properties": {"valence offset": {"bar": "missed, with a mean error in a change of 0.92 eV, against a bar of 0.35 and 1.76 for predicting no change", "least_change_taken_as_resolved": "0.95 eV"}, "conduction offset": {"bar": "missed, with a mean error in a change of 0.70 eV, against a bar of 0.35 and 1.42 for predicting no change", "least_change_taken_as_resolved": "0.95 eV"}}}, "known_limit": "Our DFT code often warns that a k-mesh, which is shifted off Γ, lacks the crystal's symmetry. For 107 bulk crystals with that warning, the HSE06 gaps were within 0.1 eV of VASP's. Its effect on the slabs is untested.", "warnings": ["Nothing tests how far the two crystals would react in time, or whether this interface could be grown. Other faces, endings or oxygen contents can give very different values."], "caution": "Some of these results are doubtful; see the notes after them.", "substrate": {"formula": "HfO2", "space_group": "P4_2/nmc", "lattice_lengths_A": [3.564, 3.564, 5.152], "face": "(001)", "cells_in_the_ending": 1, "outer_planes_before_relaxing": "O, Hf at 1.0 Å, O at 2.1 Å, O at 2.6 Å", "on_the_relaxed_bare_face": "each element's outermost atom lies at a depth of 0.0 Å for O and 0.9 Å for Hf", "hse06_gap_eV": 6.3, "r2scan_rvv10_gap_without_spin_orbit_coupling_eV": 5.16, "spin_orbit_coupling_included": true, "bare_ionisation_energy_eV": 9.05, "bare_electron_affinity_eV": 2.75}, "film": {"formula": "Ca3V2O8", "space_group": "C2/m", "lattice_lengths_A": [9.512, 5.483, 7.035], "face": "(100)", "cells_in_the_ending": 1, "outer_planes_before_relaxing": "O, CaO at 0.4 Å, V at 1.2 Å, CaO₂ at 1.9 Å (the cut goes through a plane of O₂, and leaves it partly filled, with O)", "on_the_relaxed_bare_face": "each element's outermost atom lies at a depth of 0.0 Å for O, 0.6 Å for Ca and 1.1 Å for V", "note": "The lattice lengths are the unstrained crystal's, and the bare levels the strained film's.", "hse06_gap_eV": 5.0, "r2scan_rvv10_gap_without_spin_orbit_coupling_eV": 3.83, "spin_orbit_coupling_included": false, "bare_ionisation_energy_eV": 7.61, "bare_electron_affinity_eV": 2.61}, "fit": "2 cells of Ca₃V₂O₈(100) on 6 of HfO₂(001), with [001] along [100], in 76.2 Å² and 256 atoms; the film is strained by +1.3% and −2.5% in the plane and +0.1% along its normal", "values": {"valence_offset_eV": 0.25, "conduction_offset_eV": -1.05, "work_of_separation_J_per_m2": 1.18, "shortest_distance_across_A": 2.16, "interface_dipole_eV": -1.19, "alignment": "straddling (type I), with the lower conduction edge in Ca₃V₂O₈ and the higher valence edge in Ca₃V₂O₈"}, "standard_errors": {}, "definitions": {"valence_offset_eV": "The film's valence edge less the substrate's.", "conduction_offset_eV": "The film's conduction edge less the substrate's.", "work_of_separation_J_per_m2": "The energy to part the interface into two relaxed slabs, with the film still strained.", "shortest_distance_across_A": "The shortest distance between an atom of the substrate and one of the film.", "interface_dipole_eV": "How far joining raises the film's levels against the substrate's, from where a common vacuum level puts them."}, "search": ["the learned potential PET-MAD, with D3's dispersion, relaxed 32 placings, and has a work of separation of 1.15 J/m² for this one", "HfO₂ ends, before relaxing and in one cell of its face, in O, Hf at 1.0 Å, O at 2.1 Å, O at 2.6 Å", "Ca₃V₂O₈ ends, before relaxing and in one cell of its face, in O, CaO at 0.4 Å, V at 1.2 Å, CaO₂ at 1.9 Å (the cut goes through a plane of O₂, and leaves it partly filled, with O)"], "other_endings": [], "bonding": "shortest distance across 2.16 Å (O–Hf, the film's atom first); contacts within 1.17 times their covalent radii and 0.7 Å of both atoms' shortest: O–Hf 5.2 per nm² at 2.16–2.32 Å, V–O 1.3 per nm² at 2.17 Å, Ca–O 5.2 per nm² at 2.23–2.65 Å", "structure": {"cell_A": [[7.128, 0.0, 0.0], [0.0, 10.693, 0.0], [0.0, 0.0, 53.76]], "symbols": "O Hf O O Hf O O Hf O O Hf O O Hf O O Hf O O Hf O O Hf O O Hf O O Hf O O Hf O O Hf O O Hf O O Hf O O Hf O O Hf O O Hf O O Hf O O Hf O O Hf O O Hf O O Hf O O Hf O O Hf O O Hf O O Hf O O Hf O O Hf O O Hf O O Hf O O Hf O O Hf O O Hf O O Hf O O Hf O O Hf O O Hf O O Hf O O Hf O O Hf O O Hf O O Hf O O Ca O V O O Ca O O V O Ca O O Ca O V O O Ca O O V O Ca O O Ca O V O O Ca O O V O Ca O O Ca O V O O Ca O O V O Ca O O Ca O V O O Ca O O V O Ca O O Ca O V O O Ca O O V O Ca O O Ca O V O O Ca O O V O Ca O O Ca O V O O Ca O O V O Ca O O Ca O V O O Ca O O V O Ca O O Ca O V O O Ca O O V O Ca O", "substrate_atoms": 126, "positions_from_the_learned_potential_A": [[1.76, 0.01, 6.96], [1.76, 1.79, 7.9], [7.11, 1.79, 8.84], [1.76, 0.01, 9.57], [7.1, 0.0, 10.54], [7.12, 1.78, 11.54], [1.78, 0.0, 12.14], [1.78, 1.78, 13.15], [0.0, 1.78, 14.19], [1.78, 0.0, 14.69], [0.0, 0.0, 15.73], [0.0, 1.78, 16.76], [1.78, 0.0, 17.26], [1.78, 1.78, 18.3], [0.0, 1.79, 19.3], [1.79, 0.01, 19.84], [0.02, 0.02, 20.86], [6.68, 1.79, 21.75], [1.62, 0.18, 22.45], [1.85, 1.78, 23.83], [6.98, 1.62, 24.43], [1.76, 3.57, 6.96], [1.76, 5.35, 7.9], [7.11, 5.36, 8.84], [1.76, 3.57, 9.57], [7.1, 3.56, 10.54], [7.12, 5.35, 11.54], [1.78, 3.56, 12.14], [1.78, 5.35, 13.15], [0.0, 5.35, 14.19], [1.78, 3.56, 14.69], [0.0, 3.56, 15.73], [0.0, 5.35, 16.76], [1.78, 3.56, 17.26], [1.78, 5.35, 18.3], [0.0, 5.31, 19.32], [1.8, 3.56, 19.85], [0.02, 3.54, 20.86], [7.1, 5.28, 21.91], [1.63, 3.38, 22.48], [1.61, 5.19, 23.5], [6.89, 5.59, 24.53], [1.76, 7.14, 6.96], [1.76, 8.92, 7.9], [7.11, 8.92, 8.84], [1.76, 7.14, 9.57], [7.1, 7.13, 10.54], [7.12, 8.91, 11.54], [1.78, 7.13, 12.14], [1.78, 8.91, 13.15], [0.0, 8.91, 14.19], [1.78, 7.13, 14.69], [0.0, 7.13, 15.73], [0.0, 8.91, 16.76], [1.78, 7.13, 17.26], [1.78, 8.91, 18.3], [0.0, 8.96, 19.33], [1.74, 7.13, 19.94], [0.02, 7.11, 21.01], [7.05, 8.97, 21.93], [1.46, 7.12, 22.78], [1.66, 9.06, 23.43], [6.95, 8.81, 24.6], [5.32, 0.01, 6.96], [5.32, 1.79, 7.9], [3.54, 1.79, 8.84], [5.33, 0.01, 9.57], [3.54, 0.0, 10.54], [3.56, 1.78, 11.54], [5.35, 0.0, 12.14], [5.35, 1.78, 13.15], [3.56, 1.78, 14.19], [5.35, 0.0, 14.69], [3.56, 0.0, 15.73], [3.56, 1.78, 16.76], [5.35, 0.0, 17.26], [5.35, 1.78, 18.3], [3.57, 1.79, 19.33], [5.31, 10.66, 19.91], [3.53, 0.02, 20.92], [3.6, 1.79, 21.91], [5.1, 10.59, 22.65], [5.28, 1.79, 23.4], [3.69, 1.81, 24.6], [5.32, 3.57, 6.96], [5.32, 5.35, 7.9], [3.54, 5.36, 8.84], [5.33, 3.57, 9.57], [3.54, 3.56, 10.54], [3.56, 5.35, 11.54], [5.35, 3.56, 12.14], [5.35, 5.35, 13.15], [3.56, 5.35, 14.19], [5.35, 3.56, 14.69], [3.56, 3.56, 15.73], [3.56, 5.35, 16.76], [5.35, 3.56, 17.26], [5.35, 5.35, 18.3], [3.56, 5.42, 19.33], [5.31, 3.61, 19.91], [3.54, 3.56, 20.93], [3.3, 5.36, 21.9], [5.12, 3.68, 22.68], [5.11, 5.42, 23.59], [3.38, 5.67, 24.5], [5.32, 7.14, 6.96], [5.32, 8.92, 7.9], [3.54, 8.92, 8.84], [5.33, 7.14, 9.57], [3.54, 7.13, 10.54], [3.56, 8.91, 11.54], [5.35, 7.13, 12.14], [5.35, 8.91, 13.15], [3.56, 8.91, 14.19], [5.35, 7.13, 14.69], [3.56, 7.13, 15.73], [3.56, 8.91, 16.76], [5.35, 7.13, 17.26], [5.35, 8.91, 18.3], [3.56, 8.84, 19.31], [5.39, 7.13, 19.92], [3.58, 7.12, 20.86], [3.26, 8.89, 21.85], [5.22, 7.12, 22.5], [5.24, 8.86, 23.54], [3.47, 8.69, 24.41], [1.29, 8.19, 46.8], [2.04, 6.18, 46.11], [5.77, 8.06, 46.07], [0.15, 8.64, 45.64], [3.65, 10.18, 45.08], [3.27, 7.36, 44.57], [5.52, 6.34, 44.54], [0.49, 7.69, 44.21], [0.25, 10.37, 45.3], [3.61, 8.92, 43.94], [5.08, 8.81, 43.11], [1.86, 0.93, 42.88], [2.38, 9.27, 42.77], [6.65, 5.91, 42.44], [0.04, 8.89, 42.15], [3.91, 6.26, 41.95], [5.43, 0.87, 41.25], [1.51, 7.44, 40.78], [1.31, 10.06, 40.44], [3.49, 8.87, 40.44], [5.48, 10.31, 40.09], [5.68, 7.69, 40.43], [1.56, 6.19, 39.62], [3.07, 6.25, 38.87], [6.88, 8.89, 38.74], [0.33, 1.02, 38.43], [4.52, 8.71, 38.18], [5.09, 6.19, 37.86], [1.78, 8.85, 37.73], [3.29, 8.89, 36.99], [6.49, 10.12, 36.51], [6.3, 7.39, 36.18], [1.35, 6.2, 36.17], [3.33, 7.64, 35.83], [3.54, 10.37, 36.16], [6.55, 8.87, 35.35], [0.92, 8.92, 34.6], [4.74, 0.87, 34.47], [5.32, 9.04, 34.16], [2.37, 6.04, 33.91], [2.95, 8.86, 33.6], [6.76, 6.17, 33.47], [1.14, 0.87, 32.72], [4.35, 7.44, 32.25], [4.16, 10.06, 31.91], [6.33, 8.87, 31.91], [1.19, 10.31, 31.56], [1.39, 7.69, 31.9], [4.43, 6.2, 31.08], [5.99, 6.12, 30.52], [2.69, 8.89, 30.24], [3.24, 1.08, 29.89], [0.61, 8.22, 29.27], [0.86, 5.95, 29.47], [5.0, 8.74, 29.75], [6.25, 8.8, 28.62], [2.31, 10.57, 27.6], [2.64, 8.09, 26.8], [4.14, 6.31, 27.5], [5.86, 7.89, 27.23], [6.53, 10.41, 28.21], [2.97, 9.69, 26.29], [4.56, 10.3, 26.23], [6.91, 0.1, 26.06], [1.83, 10.5, 25.03], [1.29, 2.84, 46.8], [2.04, 0.83, 46.11], [5.77, 2.71, 46.07], [0.15, 3.29, 45.64], [3.65, 4.84, 45.08], [3.27, 2.01, 44.57], [5.52, 0.99, 44.54], [0.49, 2.35, 44.21], [0.25, 5.02, 45.3], [3.61, 3.57, 43.94], [5.08, 3.46, 43.11], [1.86, 6.27, 42.88], [2.38, 3.93, 42.77], [6.65, 0.56, 42.44], [0.04, 3.54, 42.15], [3.91, 0.91, 41.95], [5.43, 6.21, 41.25], [1.51, 2.1, 40.78], [1.31, 4.72, 40.44], [3.49, 3.52, 40.44], [5.48, 4.96, 40.09], [5.68, 2.35, 40.43], [1.56, 0.85, 39.62], [3.07, 0.91, 38.87], [6.88, 3.55, 38.74], [0.33, 6.36, 38.43], [4.52, 3.37, 38.18], [5.09, 0.84, 37.86], [1.78, 3.5, 37.73], [3.29, 3.54, 36.99], [6.49, 4.77, 36.51], [6.3, 2.04, 36.18], [1.35, 0.85, 36.17], [3.33, 2.29, 35.83], [3.54, 5.02, 36.16], [6.55, 3.52, 35.35], [0.92, 3.58, 34.6], [4.74, 6.22, 34.47], [5.32, 3.69, 34.16], [2.37, 0.69, 33.91], [2.95, 3.51, 33.6], [6.76, 0.83, 33.47], [1.14, 6.21, 32.72], [4.35, 2.1, 32.25], [4.16, 4.72, 31.91], [6.33, 3.52, 31.91], [1.19, 4.96, 31.56], [1.39, 2.35, 31.9], [4.47, 0.85, 31.11], [6.03, 0.98, 30.53], [2.75, 3.48, 30.33], [3.25, 6.37, 29.79], [0.34, 3.54, 29.57], [0.85, 1.16, 29.2], [4.74, 3.48, 29.23], [6.2, 3.67, 28.39], [1.98, 5.38, 27.36], [2.2, 2.65, 27.76], [4.19, 1.44, 27.74], [6.38, 2.27, 27.42], [6.37, 5.25, 27.72], [2.47, 3.89, 26.63], [4.12, 4.0, 26.56], [0.49, 6.85, 26.28], [1.69, 3.61, 25.05]], "relaxed_positions_A": [[1.76, 0.01, 6.96], [1.76, 1.79, 7.9], [7.11, 1.79, 8.84], [1.76, 0.01, 9.57], [7.1, 0.0, 10.54], [7.12, 1.78, 11.54], [1.78, 0.0, 12.14], [1.78, 1.78, 13.15], [0.0, 1.78, 14.19], [1.78, 0.0, 14.69], [0.0, 0.0, 15.73], [0.0, 1.78, 16.76], [1.78, 0.0, 17.26], [1.78, 1.78, 18.3], [0.0, 1.78, 19.3], [1.79, 0.01, 19.83], [0.02, 0.03, 20.85], [6.66, 1.79, 21.74], [1.61, 0.19, 22.43], [1.85, 1.78, 23.81], [6.97, 1.6, 24.42], [1.76, 3.57, 6.96], [1.76, 5.35, 7.9], [7.11, 5.36, 8.84], [1.76, 3.57, 9.57], [7.1, 3.56, 10.54], [7.12, 5.35, 11.54], [1.78, 3.56, 12.14], [1.78, 5.35, 13.15], [0.0, 5.35, 14.19], [1.78, 3.56, 14.69], [0.0, 3.56, 15.73], [0.0, 5.35, 16.76], [1.78, 3.56, 17.26], [1.78, 5.35, 18.3], [0.0, 5.3, 19.32], [1.8, 3.55, 19.85], [0.02, 3.55, 20.86], [7.08, 5.29, 21.91], [1.61, 3.38, 22.47], [1.62, 5.2, 23.48], [6.88, 5.61, 24.52], [1.76, 7.14, 6.96], [1.76, 8.92, 7.9], [7.11, 8.92, 8.84], [1.76, 7.14, 9.57], [7.1, 7.13, 10.54], [7.12, 8.91, 11.54], [1.78, 7.13, 12.14], [1.78, 8.91, 13.15], [0.0, 8.91, 14.19], [1.78, 7.13, 14.69], [0.0, 7.13, 15.73], [0.0, 8.91, 16.76], [1.78, 7.13, 17.26], [1.78, 8.91, 18.3], [0.0, 8.95, 19.33], [1.73, 7.12, 19.94], [0.02, 7.12, 21.0], [7.04, 8.97, 21.93], [1.46, 7.13, 22.78], [1.66, 9.06, 23.42], [6.94, 8.81, 24.6], [5.32, 0.01, 6.96], [5.32, 1.79, 7.9], [3.54, 1.79, 8.84], [5.33, 0.01, 9.57], [3.54, 0.0, 10.54], [3.56, 1.78, 11.54], [5.35, 0.0, 12.14], [5.35, 1.78, 13.15], [3.56, 1.78, 14.19], [5.35, 0.0, 14.69], [3.56, 0.0, 15.73], [3.56, 1.78, 16.76], [5.35, 0.0, 17.26], [5.35, 1.78, 18.3], [3.57, 1.78, 19.34], [5.3, 10.65, 19.9], [3.53, 0.02, 20.91], [3.57, 1.79, 21.91], [5.09, 10.6, 22.63], [5.27, 1.79, 23.39], [3.68, 1.81, 24.6], [5.32, 3.57, 6.96], [5.32, 5.35, 7.9], [3.54, 5.36, 8.84], [5.33, 3.57, 9.57], [3.54, 3.56, 10.54], [3.56, 5.35, 11.54], [5.35, 3.56, 12.14], [5.35, 5.35, 13.15], [3.56, 5.35, 14.19], [5.35, 3.56, 14.69], [3.56, 3.56, 15.73], [3.56, 5.35, 16.76], [5.35, 3.56, 17.26], [5.35, 5.35, 18.3], [3.56, 5.42, 19.33], [5.3, 3.6, 19.91], [3.54, 3.56, 20.92], [3.29, 5.36, 21.9], [5.11, 3.68, 22.66], [5.12, 5.42, 23.56], [3.4, 5.67, 24.49], [5.32, 7.14, 6.96], [5.32, 8.92, 7.9], [3.54, 8.92, 8.84], [5.33, 7.14, 9.57], [3.54, 7.13, 10.54], [3.56, 8.91, 11.54], [5.35, 7.13, 12.14], [5.35, 8.91, 13.15], [3.56, 8.91, 14.19], [5.35, 7.13, 14.69], [3.56, 7.13, 15.73], [3.56, 8.91, 16.76], [5.35, 7.13, 17.26], [5.35, 8.91, 18.3], [3.56, 8.83, 19.31], [5.38, 7.12, 19.91], [3.57, 7.13, 20.85], [3.24, 8.9, 21.84], [5.21, 7.13, 22.48], [5.24, 8.86, 23.52], [3.47, 8.72, 24.4], [1.27, 8.18, 46.78], [2.03, 6.17, 46.08], [5.76, 8.05, 46.05], [0.13, 8.64, 45.62], [3.63, 10.18, 45.06], [3.25, 7.36, 44.54], [5.51, 6.33, 44.51], [0.48, 7.69, 44.19], [0.23, 10.37, 45.27], [3.59, 8.92, 43.92], [5.07, 8.81, 43.09], [1.84, 0.93, 42.85], [2.37, 9.27, 42.75], [6.63, 5.91, 42.42], [0.03, 8.89, 42.13], [3.9, 6.26, 41.93], [5.41, 0.87, 41.23], [1.49, 7.44, 40.75], [1.3, 10.06, 40.42], [3.48, 8.87, 40.41], [5.46, 10.31, 40.07], [5.67, 7.69, 40.41], [1.55, 6.19, 39.59], [3.05, 6.25, 38.84], [6.87, 8.89, 38.72], [0.32, 1.02, 38.4], [4.5, 8.71, 38.15], [5.08, 6.19, 37.84], [1.76, 8.85, 37.71], [3.27, 8.89, 36.96], [6.48, 10.12, 36.49], [6.28, 7.39, 36.15], [1.33, 6.19, 36.15], [3.32, 7.64, 35.8], [3.52, 10.37, 36.14], [6.53, 8.87, 35.33], [0.91, 8.92, 34.58], [4.72, 0.87, 34.45], [5.3, 9.04, 34.14], [2.36, 6.04, 33.89], [2.93, 8.86, 33.58], [6.75, 6.17, 33.45], [1.13, 0.87, 32.7], [4.34, 7.44, 32.22], [4.14, 10.06, 31.89], [6.32, 8.87, 31.88], [1.17, 10.31, 31.54], [1.38, 7.69, 31.88], [4.42, 6.2, 31.06], [5.99, 6.12, 30.51], [2.67, 8.89, 30.19], [3.24, 1.07, 29.86], [0.6, 8.2, 29.22], [0.86, 5.94, 29.45], [4.99, 8.72, 29.74], [6.24, 8.79, 28.6], [2.28, 10.57, 27.58], [2.64, 8.09, 26.79], [4.13, 6.31, 27.44], [5.83, 7.9, 27.2], [6.52, 10.41, 28.2], [2.97, 9.7, 26.27], [4.56, 10.31, 26.23], [6.92, 0.09, 26.05], [1.83, 10.5, 25.02], [1.27, 2.84, 46.78], [2.03, 0.83, 46.08], [5.76, 2.71, 46.05], [0.13, 3.29, 45.62], [3.63, 4.84, 45.06], [3.25, 2.01, 44.54], [5.51, 0.99, 44.51], [0.48, 2.34, 44.19], [0.23, 5.02, 45.27], [3.59, 3.57, 43.92], [5.07, 3.46, 43.09], [1.84, 6.27, 42.85], [2.37, 3.93, 42.75], [6.63, 0.56, 42.42], [0.03, 3.54, 42.13], [3.9, 0.91, 41.93], [5.41, 6.21, 41.23], [1.49, 2.1, 40.75], [1.3, 4.71, 40.42], [3.48, 3.52, 40.41], [5.46, 4.96, 40.07], [5.67, 2.35, 40.41], [1.55, 0.85, 39.59], [3.05, 0.9, 38.84], [6.87, 3.55, 38.72], [0.32, 6.36, 38.4], [4.5, 3.37, 38.15], [5.08, 0.84, 37.84], [1.76, 3.5, 37.71], [3.27, 3.54, 36.96], [6.48, 4.77, 36.49], [6.28, 2.04, 36.15], [1.33, 0.85, 36.15], [3.32, 2.29, 35.8], [3.52, 5.02, 36.14], [6.53, 3.52, 35.33], [0.91, 3.58, 34.58], [4.72, 6.22, 34.45], [5.3, 3.69, 34.14], [2.36, 0.69, 33.89], [2.93, 3.51, 33.58], [6.75, 0.83, 33.45], [1.13, 6.21, 32.7], [4.34, 2.1, 32.22], [4.14, 4.71, 31.89], [6.32, 3.52, 31.88], [1.17, 4.96, 31.54], [1.38, 2.35, 31.88], [4.46, 0.84, 31.08], [6.02, 0.97, 30.51], [2.75, 3.47, 30.31], [3.24, 6.37, 29.76], [0.33, 3.54, 29.54], [0.83, 1.17, 29.17], [4.74, 3.47, 29.23], [6.19, 3.67, 28.36], [1.96, 5.38, 27.33], [2.18, 2.66, 27.75], [4.18, 1.45, 27.71], [6.38, 2.27, 27.4], [6.36, 5.27, 27.72], [2.46, 3.89, 26.62], [4.12, 3.99, 26.57], [0.47, 6.87, 26.27], [1.69, 3.61, 25.03]], "largest_force_eV_per_A": 0.017}, "notes_on_the_results": {"warnings": ["Ca₃V₂O₈'s bare levels, and so the dipole, are those of its partly filled plane, and may be far from a real surface's. So may the line-up, where the crystals hardly bond.", "The joined cell has rearranged, moving an atom of O in Ca₃V₂O₈ by 1.8 Å, and another search could end elsewhere."]}, "run_times": ["structure search with the learned potential PET-MAD and D3 (256 atoms): 1,622 s on 16 vCPUs (AMD EPYC).", "r²SCAN+rVV10 potentials and edges of a bulk crystal in our DFT code, 2 runs (6 to 13 atoms): 4 to 6 s each on 16 vCPUs (AMD EPYC).", "HSE06 band edges of a bulk crystal in our DFT code, 2 runs (6 to 13 atoms): 7 to 10 s each on 16 vCPUs (AMD EPYC).", "r²SCAN+rVV10 relaxation of a slab in our DFT code, 3 runs (126 to 256 atoms): 77 to 801 s each on 16 vCPUs (AMD EPYC).", "r²SCAN+rVV10 single point of a slab in our DFT code, 3 runs (126 to 256 atoms): 220 to 492 s each on 16 vCPUs (AMD EPYC)."]}